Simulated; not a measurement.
{"material": "I4/mmm NbPd₃(001) on I-42d CuInS₂(101)", "family": "metals on semiconductors and insulators", "design": {"substrate": "CuInS2", "film": "NbPd3", "fit": 1}, "method": "One abrupt interface between two stoichiometric slabs in vacuum, at 0 K, with the film strained to the substrate. Indices are on the axes of each space group's standard setting. Each crystal was relaxed beforehand in r²SCAN+rVV10 in VASP. The learned potential PET-MAD ranked its faces and endings, and with D3 chose the arrangement, and but for magnetic metals and some other magnets set the film's thinning and inner displacements and each slab's far face, which DFT holds as they are. r²SCAN+rVV10 in our DFT code (PAW, 480 eV, dipole correction) relaxed up to 6 Å on each side of the interface, and the same atoms of each slab alone, for up to three pairs of endings. The values are those of the pair with the highest work of separation less the cost of its two cuts, which is the potential's less what the bare slabs gain in DFT. Band edges are those of the unstrained bulk crystals in HSE06, plus any spin–orbit shift from r²SCAN in VASP, lined up by the atoms' potentials in each slab's middle, and followed to the interface along any field there.", "check_against_measurements": {"summary": "The barriers were compared with published measurements on 249 pairs, whatever face was measured and with a pair's two barriers related by its measured gap, and were 0.45 eV off for electrons and 0.53 for holes (root mean square), with the largest misses on wide gaps. Their differences between two substrates under one metal beat predicting none, though for electrons only narrowly without the gaps of over 5 eV, but those between two metals on one substrate didn't: they were 0.44 eV off against 0.38, though 70% of those measured at 0.2 eV or more had the right sign. The works were compared with those of 62 pairs, mostly from liquid drops on ceramics or glass and then raised by 28% (the median by which the solid metals' calculated surface energies exceed their liquids' measured surface tensions), and were 0.76 J/m² too high on average, most of all on nitrides, SiC and diamond, and their differences were worse than predicting none (1.04 against 0.54 J/m²). The dipole is unchecked. Where two metals' barriers were calculated to differ by 0.65 eV or more, the measured difference was typically a third of that, so a ranking of metals is the calculation's, and may not hold in real contacts. The 25 electron barriers that were calculated at 0.6 eV or less, with 1.5 eV or more for holes, were 0.5 eV too low on average. About a fifth of the library was added after this comparison: most of its magnets, ordered alloys and semimetals, every crystal of over 24 atoms, and those with Pr, Nd or a noble gas. Eleven electron barriers with those metals, seven of them Cr's, were then 0.77 eV off, or 0.43 without Cr on BN, which was 2.2 eV too low. Three more were stopped unfinished.", "properties": {"electron barrier": {"bar": "missed, with an error in a change of substrate of 0.63 eV, against a bar of 0.40 and 1.31 for predicting no change", "least_change_taken_as_resolved": "0.65 eV"}, "hole barrier": {"bar": "missed, with an error in a change of substrate of 0.80 eV, against a bar of 0.40 and 1.71 for predicting no change", "least_change_taken_as_resolved": "0.8 eV"}}, "failed": {"a barrier's change between two metals on one substrate": "an error of 0.44 eV, against a bar of 0.40 and 0.38 for predicting no change", "work of separation": "an error in a change of 1.04 J/m², against a bar of 0.45 and 0.54 for predicting no change"}}, "known_limit": "Against measurements of liquid metals on crystals with a gap, this method's works of separation did worse than predicting no change. They are those of ideal, clean faces, and can be many times the measured ones, above all on diamond, SiC and nitrides. Our DFT code often warns that a k-mesh, which is shifted off Γ, lacks the crystal's symmetry. For 107 bulk crystals with that warning, the HSE06 gaps were within 0.1 eV of VASP's. Its effect on the slabs is untested.", "warnings": ["Nothing tests how far the two crystals would react in time, or whether this interface could be grown. Other faces, endings or oxygen contents can give very different values."], "caution": "Some of these results are doubtful; see the notes after them.", "substrate": {"formula": "CuInS2", "space_group": "I-42d", "lattice_lengths_A": [5.497, 5.497, 11.102], "face": "(101)", "cells_in_the_ending": 1, "outer_planes_before_relaxing": "S, In at 0.8 Å, S at 1.4 Å, In at 2.0 Å", "on_the_relaxed_bare_face": "each element's outermost atom lies at a depth of 0.0 Å for S, 1.3 Å for In and 3.1 Å for Cu", "hse06_gap_eV": 1.19, "r2scan_rvv10_gap_without_spin_orbit_coupling_eV": 0.36, "spin_orbit_coupling_included": true, "bare_ionisation_energy_eV": 5.98, "bare_electron_affinity_eV": 4.79}, "film": {"formula": "NbPd3", "space_group": "I4/mmm", "lattice_lengths_A": [3.896, 3.896, 7.995], "face": "(001)", "cells_in_the_ending": 1, "outer_planes_before_relaxing": "NbPd, Pd₂ at 2.0 Å", "on_the_relaxed_bare_face": "each element's outermost atom lies at a depth of 0.0 Å for Pd and 0.0 Å for Nb", "note": "The lattice lengths are the unstrained crystal's, and the bare levels the strained film's.", "bare_work_function_eV": 4.79}, "fit": "7 cells of NbPd₃(001) on 3 of CuInS₂(101), with [110] along [010], in 102.2 Å² and 204 atoms; the film is strained by −0.2% and −3.6% in the plane and +2.1% along its normal", "values": {"electron_barrier_eV": 0.32, "hole_barrier_eV": 0.87, "work_of_separation_J_per_m2": 2.4, "shortest_distance_across_A": 2.31, "interface_dipole_eV": -0.32}, "standard_errors": {}, "definitions": {"electron_barrier_eV": "The substrate's conduction edge less the Fermi level.", "hole_barrier_eV": "The Fermi level less the substrate's valence edge.", "work_of_separation_J_per_m2": "The energy to part the interface into two relaxed slabs, with the film still strained.", "shortest_distance_across_A": "The shortest distance between an atom of the substrate and one of the film.", "interface_dipole_eV": "How far joining raises the film's levels against the substrate's, from where a common vacuum level puts them."}, "search": ["the learned potential PET-MAD, with D3's dispersion, relaxed 32 placings of 4 pairs of endings, and has a work of separation of 2.45 J/m² for this one", "CuInS₂ ends, before relaxing and in one cell of its face, in S, In at 0.8 Å, S at 1.4 Å, In at 2.0 Å", "NbPd₃ ends, before relaxing and in one cell of its face, in NbPd, Pd₂ at 2.0 Å"], "other_endings": ["in the same DFT with CuInS₂ ending in Cu, S at 0.6 Å, Cu at 1.2 Å, S at 1.7 Å, which ranks 0.47 J/m² behind: electron barrier 0.15 eV, hole barrier 1.03 eV, dipole −0.08 eV and work of separation 1.92 J/m², with a bare ionisation energy of 5.90 eV for CuInS₂ and Nb–S nearest across (its joined cell's furthest atom, of Pd, moved 1.19 Å; less sure, for charge in r²SCAN's own bands)", "in the same DFT with NbPd₃ ending in Pd₂, NbPd at 2.0 Å, which ranks 0.86 J/m² behind: electron barrier 0.54 eV, hole barrier 0.65 eV, dipole −0.93 eV and work of separation 1.53 J/m², with a bare work function of 4.39 eV for NbPd₃ and Pd–S nearest across (its joined cell's furthest atom, of S, moved 0.71 Å; less sure, for charge in r²SCAN's own bands)"], "bonding": "shortest distance across 2.31 Å (Nb–S, the film's atom first); contacts within 1.17 times their covalent radii and 0.7 Å of both atoms' shortest: Nb–S 8.8 per nm² at 2.31–2.74 Å, Pd–S 7.8 per nm² at 2.37–2.65 Å, Pd–In 6.9 per nm² at 2.64–2.92 Å, Nb–In 2.9 per nm² at 2.88–3.06 Å", "structure": {"cell_A": [[5.497, 0.0, 0.0], [-2.749, 18.583, 0.0], [0.0, 0.0, 50.4]], "symbols": "Cu S Cu S In S In S Cu S Cu S In S In S Cu S Cu S In S In S Cu S Cu S In S In S Cu S Cu S In S In S Cu S Cu S In S In S Cu S Cu S In S In S Cu S Cu S In S In S Cu S Cu S In S In S Cu S Cu S In S In S Cu S Cu S In S In S Cu S Cu S In S In S Cu S Cu S In S In S Cu S Cu S In S In S Cu S Cu S In S In S Pd Pd Nb Pd Pd Pd Nb Pd Pd Pd Nb Pd Pd Pd Nb Pd Pd Pd Nb Pd Pd Pd Nb Pd Pd Pd Nb Pd Pd Pd Nb Pd Pd Pd Nb Pd Pd Pd Nb Pd Pd Pd Nb Pd Pd Pd Nb Pd Pd Pd Nb Pd Pd Pd Nb Pd Pd Pd Nb Pd Pd Pd Nb Pd Pd Pd Nb Pd Pd Pd Nb Pd Pd Pd Nb Pd Pd Pd Nb Pd Pd Pd Nb Pd", "substrate_atoms": 120, "positions_from_the_learned_potential_A": [[-0.01, 13.05, 8.16], [1.46, 14.45, 7.52], [0.31, 15.81, 8.81], [1.24, 17.96, 8.99], [2.64, 13.83, 9.57], [-1.27, 15.63, 10.35], [2.75, 17.54, 10.94], [1.39, 13.25, 11.68], [0.01, 15.02, 12.16], [1.21, 16.87, 12.77], [2.75, 12.53, 13.39], [-1.37, 14.32, 13.86], [2.75, 16.24, 14.62], [-1.21, 18.09, 15.23], [-0.0, 13.75, 15.85], [1.37, 15.68, 16.61], [0.0, 17.46, 17.08], [-1.53, 13.12, 17.7], [2.75, 14.97, 18.31], [-1.37, 16.76, 18.79], [0.0, 12.49, 19.54], [1.53, 14.34, 20.16], [0.0, 16.19, 20.78], [1.37, 18.12, 21.53], [2.75, 13.7, 22.01], [-1.53, 15.56, 22.62], [2.75, 17.41, 23.24], [1.37, 13.0, 23.71], [-0.0, 14.92, 24.47], [1.53, 16.78, 25.09], [2.75, 12.44, 25.7], [-1.36, 14.34, 26.46], [2.9, 16.21, 26.84], [-1.62, 18.15, 27.5], [0.4, 13.63, 27.67], [1.29, 15.59, 28.32], [-0.03, 17.49, 29.27], [3.47, 13.61, 30.66], [1.27, 14.99, 30.68], [-1.68, 17.35, 31.31], [-0.01, 0.66, 8.16], [1.46, 2.06, 7.52], [0.31, 3.42, 8.81], [1.24, 5.57, 8.99], [2.64, 1.44, 9.57], [4.22, 3.24, 10.35], [2.75, 5.15, 10.94], [1.39, 0.86, 11.68], [0.01, 2.63, 12.16], [1.21, 4.49, 12.77], [2.75, 0.14, 13.39], [4.12, 1.93, 13.86], [2.75, 3.85, 14.62], [4.28, 5.71, 15.23], [-0.0, 1.36, 15.85], [1.37, 3.29, 16.61], [-0.0, 5.07, 17.08], [3.96, 0.73, 17.7], [2.75, 2.58, 18.31], [4.12, 4.37, 18.79], [-0.0, 0.1, 19.54], [1.53, 1.95, 20.16], [0.0, 3.8, 20.78], [1.37, 5.73, 21.53], [2.75, 1.32, 22.01], [3.96, 3.17, 22.62], [2.75, 5.02, 23.24], [1.37, 0.61, 23.71], [-0.0, 2.54, 24.47], [1.53, 4.39, 25.09], [2.75, 0.05, 25.7], [4.09, 1.98, 26.46], [2.77, 3.78, 26.92], [3.97, 5.6, 27.54], [-0.08, 1.38, 28.3], [1.2, 3.27, 28.48], [0.1, 5.28, 29.61], [4.19, 0.71, 30.1], [1.48, 2.04, 30.61], [3.67, 3.77, 31.02], [2.74, 6.86, 8.16], [4.21, 8.25, 7.52], [3.06, 9.61, 8.81], [-1.51, 11.76, 8.99], [-0.1, 7.64, 9.57], [1.48, 9.43, 10.35], [0.0, 11.35, 10.94], [4.14, 7.05, 11.68], [2.76, 8.82, 12.16], [-1.53, 10.68, 12.77], [-0.0, 6.34, 13.39], [1.37, 8.12, 13.86], [-0.0, 10.05, 14.62], [1.53, 11.9, 15.23], [2.75, 7.56, 15.85], [-1.37, 9.48, 16.61], [2.75, 11.27, 17.08], [1.21, 6.92, 17.7], [-0.0, 8.78, 18.31], [1.37, 10.56, 18.79], [2.75, 6.29, 19.54], [4.28, 8.14, 20.16], [2.75, 10.0, 20.78], [-1.37, 11.92, 21.53], [0.0, 7.51, 22.01], [1.21, 9.36, 22.62], [-0.0, 11.22, 23.24], [4.12, 6.81, 23.71], [2.75, 8.73, 24.47], [-1.21, 10.58, 25.09], [0.0, 6.24, 25.7], [1.34, 8.2, 26.46], [0.14, 10.14, 26.92], [1.52, 11.75, 27.75], [3.04, 7.6, 27.8], [-1.26, 9.33, 28.51], [3.15, 11.02, 30.05], [2.73, 6.94, 30.8], [-0.14, 8.09, 30.41], [0.55, 11.53, 31.06], [3.76, 4.26, 42.88], [3.76, 1.61, 42.88], [2.39, 2.93, 40.97], [-0.36, 2.93, 40.97], [3.76, 1.6, 38.93], [3.76, 4.26, 38.93], [-0.34, 2.92, 36.9], [2.39, 2.91, 36.86], [3.79, 4.3, 34.95], [3.79, 1.63, 34.81], [2.5, 3.16, 33.04], [-0.15, 3.09, 32.58], [3.76, 9.57, 42.88], [3.76, 6.91, 42.88], [2.39, 8.24, 40.97], [-0.36, 8.24, 40.97], [3.76, 6.91, 38.93], [3.76, 9.57, 38.93], [-0.34, 8.23, 36.92], [2.38, 8.24, 36.94], [3.73, 9.54, 34.96], [3.77, 6.9, 34.96], [2.48, 8.09, 32.86], [-0.21, 8.13, 32.97], [1.02, 6.91, 42.88], [1.02, 4.26, 42.88], [-0.36, 5.59, 40.97], [2.39, 5.59, 40.97], [1.01, 4.26, 38.93], [1.01, 6.91, 38.93], [2.39, 5.58, 36.94], [-0.35, 5.59, 36.94], [1.09, 6.89, 34.94], [1.01, 4.29, 34.9], [4.05, 5.73, 32.5], [1.15, 5.61, 32.37], [-1.73, 14.88, 42.88], [-1.73, 12.22, 42.88], [2.39, 13.55, 40.97], [-0.36, 13.55, 40.97], [-1.73, 12.22, 38.93], [-1.73, 14.88, 38.93], [-0.35, 13.54, 36.9], [2.4, 13.55, 36.88], [-1.71, 14.85, 34.81], [-1.74, 12.2, 34.81], [2.47, 13.48, 32.89], [-0.22, 13.57, 32.37], [1.02, 12.22, 42.88], [1.02, 9.57, 42.88], [-0.36, 10.9, 40.97], [2.39, 10.9, 40.97], [1.01, 9.57, 38.93], [1.01, 12.22, 38.93], [2.37, 10.91, 36.92], [-0.37, 10.91, 36.9], [0.99, 12.2, 34.78], [1.03, 9.58, 34.91], [-0.48, 10.69, 32.96], [2.4, 10.75, 32.61], [1.02, 1.61, 42.88], [-1.73, 17.53, 42.88], [5.14, 0.28, 40.97], [2.39, 0.28, 40.97], [-1.73, 17.53, 38.93], [1.01, 1.6, 38.93], [2.38, 0.28, 36.88], [5.13, 0.27, 36.88], [0.98, 1.62, 34.79], [-1.75, 17.55, 34.83], [5.0, 0.42, 32.55], [2.36, 0.43, 32.7], [1.02, 17.53, 42.88], [1.02, 14.88, 42.88], [-0.36, 16.21, 40.97], [2.39, 16.21, 40.97], [1.01, 14.88, 38.93], [1.01, 17.53, 38.93], [2.39, 16.21, 36.88], [-0.37, 16.22, 36.86], [0.99, 17.57, 34.8], [1.03, 14.85, 34.88], [-0.33, 16.18, 32.96], [2.31, 16.23, 32.8]], "relaxed_positions_A": [[-0.01, 13.05, 8.16], [1.46, 14.45, 7.52], [0.31, 15.81, 8.81], [1.24, 17.96, 8.99], [2.64, 13.83, 9.57], [-1.27, 15.63, 10.35], [2.75, 17.54, 10.94], [1.39, 13.25, 11.68], [0.01, 15.02, 12.16], [1.21, 16.87, 12.77], [2.75, 12.53, 13.39], [-1.37, 14.32, 13.86], [2.75, 16.24, 14.62], [-1.21, 18.09, 15.23], [0.0, 13.75, 15.85], [1.37, 15.68, 16.61], [0.0, 17.46, 17.08], [-1.53, 13.12, 17.7], [2.75, 14.97, 18.31], [-1.37, 16.76, 18.79], [0.0, 12.49, 19.54], [1.53, 14.34, 20.16], [0.0, 16.19, 20.78], [1.37, 18.12, 21.53], [2.75, 13.7, 22.01], [-1.53, 15.56, 22.62], [2.75, 17.41, 23.24], [1.37, 13.0, 23.71], [0.0, 14.92, 24.47], [1.53, 16.78, 25.09], [2.75, 12.44, 25.7], [-1.37, 14.35, 26.46], [2.85, 16.19, 26.87], [-1.66, 18.15, 27.48], [0.36, 13.55, 27.64], [1.24, 15.52, 28.36], [-0.05, 17.44, 29.18], [3.51, 13.63, 30.66], [1.27, 14.95, 30.72], [-1.58, 17.32, 31.28], [-0.01, 0.66, 8.16], [1.46, 2.06, 7.52], [0.31, 3.42, 8.81], [1.24, 5.57, 8.99], [2.64, 1.44, 9.57], [4.22, 3.24, 10.35], [2.75, 5.15, 10.94], [1.39, 0.86, 11.68], [0.01, 2.63, 12.16], [1.21, 4.49, 12.77], [2.75, 0.14, 13.39], [4.12, 1.93, 13.86], [2.75, 3.85, 14.62], [4.28, 5.71, 15.23], [0.0, 1.36, 15.85], [1.37, 3.29, 16.61], [0.0, 5.07, 17.08], [3.96, 0.73, 17.7], [2.75, 2.58, 18.31], [4.12, 4.37, 18.79], [0.0, 0.1, 19.54], [1.53, 1.95, 20.16], [0.0, 3.8, 20.78], [1.37, 5.73, 21.53], [2.75, 1.32, 22.01], [3.96, 3.17, 22.62], [2.75, 5.02, 23.24], [1.37, 0.61, 23.71], [0.0, 2.54, 24.47], [1.53, 4.39, 25.09], [2.75, 0.05, 25.7], [4.07, 2.01, 26.44], [2.87, 3.89, 26.94], [4.08, 5.68, 27.68], [-0.1, 1.43, 28.24], [1.27, 3.24, 28.45], [0.58, 5.46, 29.59], [4.18, 0.63, 30.0], [1.98, 2.08, 30.46], [4.1, 3.72, 31.02], [2.74, 6.86, 8.16], [4.21, 8.25, 7.52], [3.06, 9.61, 8.81], [-1.51, 11.76, 8.99], [-0.1, 7.64, 9.57], [1.48, 9.43, 10.35], [0.0, 11.35, 10.94], [4.14, 7.05, 11.68], [2.76, 8.82, 12.16], [-1.53, 10.68, 12.77], [0.0, 6.34, 13.39], [1.37, 8.12, 13.86], [0.0, 10.05, 14.62], [1.53, 11.9, 15.23], [2.75, 7.56, 15.85], [-1.37, 9.48, 16.61], [2.75, 11.27, 17.08], [1.21, 6.92, 17.7], [0.0, 8.78, 18.31], [1.37, 10.56, 18.79], [2.75, 6.29, 19.54], [4.28, 8.14, 20.16], [2.75, 10.0, 20.78], [-1.37, 11.92, 21.53], [0.0, 7.51, 22.01], [1.21, 9.36, 22.62], [0.0, 11.22, 23.24], [4.12, 6.81, 23.71], [2.75, 8.73, 24.47], [-1.21, 10.58, 25.09], [0.0, 6.24, 25.7], [1.37, 8.19, 26.46], [0.09, 10.09, 26.94], [1.53, 11.71, 27.75], [2.9, 7.61, 28.04], [-1.2, 9.28, 28.63], [3.27, 10.99, 30.11], [3.51, 6.95, 31.23], [0.83, 8.43, 30.11], [0.59, 11.55, 31.11], [3.75, 4.19, 42.9], [3.75, 1.54, 42.9], [2.37, 2.87, 41.0], [-0.38, 2.87, 40.99], [3.74, 1.54, 38.95], [3.74, 4.19, 38.95], [-0.31, 2.85, 36.93], [2.37, 2.84, 36.93], [3.79, 4.22, 35.1], [3.78, 1.55, 34.87], [2.79, 3.12, 33.03], [0.22, 2.77, 32.48], [3.75, 9.5, 42.9], [3.75, 6.85, 42.9], [2.37, 8.17, 41.0], [-0.38, 8.18, 40.99], [3.74, 6.85, 38.95], [3.74, 9.5, 38.95], [-0.38, 8.17, 36.94], [2.35, 8.17, 36.94], [3.71, 9.47, 34.94], [3.7, 6.83, 34.92], [2.41, 8.14, 32.97], [-0.21, 8.0, 32.62], [1.0, 6.85, 42.9], [1.0, 4.19, 42.9], [-0.38, 5.52, 41.0], [2.37, 5.52, 40.99], [1.0, 4.19, 38.95], [1.0, 6.85, 38.95], [2.33, 5.53, 36.94], [-0.35, 5.55, 36.96], [0.98, 6.84, 34.89], [1.01, 4.22, 34.85], [4.53, 5.33, 32.78], [1.54, 5.56, 32.35], [-1.75, 14.81, 42.9], [-1.75, 12.16, 42.9], [2.37, 13.48, 41.0], [-0.38, 13.49, 40.99], [-1.75, 12.16, 38.95], [-1.75, 14.81, 38.95], [-0.36, 13.49, 36.91], [2.39, 13.47, 36.9], [-1.72, 14.78, 34.82], [-1.74, 12.14, 34.83], [2.45, 13.42, 32.87], [-0.24, 13.53, 32.44], [1.0, 12.16, 42.9], [1.0, 9.5, 42.9], [-0.38, 10.83, 41.0], [2.37, 10.83, 40.99], [1.0, 9.5, 38.95], [1.0, 12.16, 38.95], [2.35, 10.84, 36.92], [-0.39, 10.85, 36.92], [0.99, 12.14, 34.8], [0.96, 9.49, 34.9], [-0.44, 10.61, 32.96], [2.44, 10.74, 32.63], [1.0, 1.54, 42.9], [-1.75, 17.47, 42.9], [5.12, 0.21, 41.0], [2.37, 0.21, 40.99], [-1.75, 17.47, 38.95], [1.0, 1.54, 38.95], [2.35, 0.22, 36.91], [5.1, 0.19, 36.92], [0.97, 1.56, 34.89], [-1.79, 17.49, 34.85], [4.86, 0.29, 32.64], [2.19, 0.46, 32.67], [1.0, 17.47, 42.9], [1.0, 14.81, 42.9], [-0.38, 16.14, 41.0], [2.37, 16.14, 40.99], [1.0, 14.81, 38.95], [1.0, 17.47, 38.95], [2.37, 16.14, 36.9], [-0.38, 16.14, 36.88], [0.96, 17.51, 34.84], [1.03, 14.79, 34.86], [-0.34, 16.18, 33.01], [2.34, 16.21, 32.78]], "largest_force_eV_per_A": 0.068}, "notes_on_the_results": {"warnings": ["The joined cell has rearranged, moving an atom of S in CuInS₂ by 2.3 Å, and another search could end elsewhere.", "The crystals have begun to react or mix, and the values include that. These atoms have lost at least half of their shortest bonds to their own crystal, and are bonded to the other: 2 S of CuInS₂ (from In to Nb) and 1 In of CuInS₂ (from S to Pd)."]}, "run_times": ["structure search with the learned potential PET-MAD and D3 (204 atoms): 811 s on 16 vCPUs (AMD EPYC).", "r²SCAN+rVV10 potentials and edges of a bulk crystal in our DFT code (8 atoms): 5 s on 16 vCPUs (AMD EPYC).", "HSE06 band edges of a bulk crystal in our DFT code (8 atoms): 9 s on 16 vCPUs (AMD EPYC).", "r²SCAN+rVV10 relaxation of a slab in our DFT code, 8 runs (84 to 204 atoms): 94 to 3,707 s each on 16 vCPUs (AMD EPYC, Intel Xeon).", "r²SCAN+rVV10 single point of a slab in our DFT code, 3 runs (204 atoms): 285 to 483 s each on 60 vCPUs (Intel Xeon).", "r²SCAN+rVV10 single point of a slab in our DFT code, 4 runs (84 to 120 atoms): 114 to 165 s each on 16 vCPUs (AMD EPYC, Intel Xeon)."]}